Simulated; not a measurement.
{"material": "F-43m GaSb(110) on Fd-3m ZnRh₂O₄(110)", "family": "junctions of semiconductors and insulators", "design": {"substrate": "ZnRh2O4", "film": "GaSb", "fit": 1}, "method": "One abrupt interface between two stoichiometric slabs in vacuum, at 0 K, with the film strained to the substrate. Indices are on the axes of each space group's standard setting. Each crystal was relaxed beforehand in r²SCAN+rVV10 in VASP. The learned potential PET-MAD ranked its faces and endings, and with D3 chose the arrangement, and but for magnetic metals and some other magnets set the film's thinning and inner displacements and each slab's far face, which DFT holds as they are. r²SCAN+rVV10 in our DFT code (PAW, 480 eV, dipole correction) relaxed up to 6 Å on each side of the interface, and the same atoms of each slab alone, for up to three pairs of endings. The values are those of the pair with the highest work of separation less the cost of its two cuts, which is the potential's less what the bare slabs gain in DFT. Band edges are those of the unstrained bulk crystals in HSE06, plus any spin–orbit shift from r²SCAN in VASP, lined up by the atoms' potentials in each slab's middle, and followed to the interface along any field there.", "check_against_measurements": {"summary": "The valence offsets were compared with published measurements on 103 pairs, whatever face was measured, and the conduction offsets on 40, many of them derived from measured gaps. They were 0.91 and 0.93 eV off (root mean square). Half of the valence offsets were within 0.38 eV, but 19 missed by over 1 eV, and the worst by 3.9 eV. Sorted afterwards, those with a face that is said to be made neutral by a partly filled plane, or with a warning of a field, did no better than predicting no change, and those with a gap of over 6 eV were about 1.2 eV off. The work and the dipole are unchecked. About a fifth of the library was added after this comparison: most of its magnets, ordered alloys and semimetals, every crystal of over 24 atoms, and those with Pr, Nd or a noble gas.", "properties": {"valence offset": {"bar": "missed, with a mean error in a change of 0.92 eV, against a bar of 0.35 and 1.76 for predicting no change", "least_change_taken_as_resolved": "0.95 eV"}, "conduction offset": {"bar": "missed, with a mean error in a change of 0.70 eV, against a bar of 0.35 and 1.42 for predicting no change", "least_change_taken_as_resolved": "0.95 eV"}}}, "known_limit": "Our DFT code often warns that a k-mesh, which is shifted off Γ, lacks the crystal's symmetry. For 107 bulk crystals with that warning, the HSE06 gaps were within 0.1 eV of VASP's. Its effect on the slabs is untested.", "warnings": ["Nothing tests how far the two crystals would react in time, or whether this interface could be grown. Other faces, endings or oxygen contents can give very different values."], "caution": "Some of these results are doubtful; see the notes after them.", "substrate": {"formula": "ZnRh2O4", "space_group": "Fd-3m", "lattice_lengths_A": [8.506, 8.506, 8.506], "face": "(110)", "cells_in_the_ending": 1, "outer_planes_before_relaxing": "RhO₂, Zn₂Rh₂O₄ at 1.6 Å (the cut goes through a plane of Rh₂O₄, and leaves it partly filled, with RhO₂)", "on_the_relaxed_bare_face": "each element's outermost atom lies at a depth of 0.0 Å for O, 0.2 Å for Rh and 1.5 Å for Zn", "hse06_gap_eV": 2.93, "r2scan_rvv10_gap_without_spin_orbit_coupling_eV": 1.38, "spin_orbit_coupling_included": true, "bare_ionisation_energy_eV": 6.93, "bare_electron_affinity_eV": 4.0}, "film": {"formula": "GaSb", "space_group": "F-43m", "lattice_lengths_A": [6.11, 6.11, 6.11], "face": "(110)", "cells_in_the_ending": 1, "outer_planes_before_relaxing": "GaSb, GaSb at 2.2 Å", "on_the_relaxed_bare_face": "each element's outermost atom lies at a depth of 0.0 Å for Sb and 0.8 Å for Ga", "note": "The lattice lengths are the unstrained crystal's, and the bare levels the strained film's.", "hse06_gap_eV": 0.61, "r2scan_rvv10_gap_without_spin_orbit_coupling_eV": 0.49, "spin_orbit_coupling_included": true, "bare_ionisation_energy_eV": 4.52, "bare_electron_affinity_eV": 3.91}, "fit": "2 cells of GaSb(110) on 1 of ZnRh₂O₄(110), with [001] along [1-10], in 51.2 Å² and 156 atoms; the film is strained by −1.6% and −1.6% in the plane and +1.0% along its normal", "values": {"valence_offset_eV": 1.42, "conduction_offset_eV": -0.9, "work_of_separation_J_per_m2": 2.13, "shortest_distance_across_A": 1.87, "interface_dipole_eV": -0.99, "alignment": "straddling (type I), with the lower conduction edge in GaSb and the higher valence edge in GaSb"}, "standard_errors": {}, "definitions": {"valence_offset_eV": "The film's valence edge less the substrate's.", "conduction_offset_eV": "The film's conduction edge less the substrate's.", "work_of_separation_J_per_m2": "The energy to part the interface into two relaxed slabs, with the film still strained.", "shortest_distance_across_A": "The shortest distance between an atom of the substrate and one of the film.", "interface_dipole_eV": "How far joining raises the film's levels against the substrate's, from where a common vacuum level puts them."}, "search": ["the learned potential PET-MAD, with D3's dispersion, relaxed 32 placings of 3 pairs of endings, and has a work of separation of 1.97 J/m² for this one", "ZnRh₂O₄ ends, before relaxing and in one cell of its face, in RhO₂, Zn₂Rh₂O₄ at 1.6 Å (the cut goes through a plane of Rh₂O₄, and leaves it partly filled, with RhO₂)", "GaSb ends, before relaxing and in one cell of its face, in GaSb, GaSb at 2.2 Å"], "other_endings": ["in the same DFT with ZnRh₂O₄ ending in ZnRhO₂, Rh₂O₄ at 1.5 Å (the cut goes through a plane of Zn₂Rh₂O₄, and leaves it partly filled, with ZnRhO₂), which ranks 0.11 J/m² behind: valence offset +1.38 eV, conduction offset −0.94 eV, dipole −0.50 eV and work of separation 2.07 J/m², with a bare ionisation energy of 6.41 eV for ZnRh₂O₄ and Ga–O nearest across (its joined cell's furthest atom, of Ga, moved 2.59 Å; less sure, for a field in a slab, states deep in a bare slab's gap and a rearranged joined cell)", "in the same DFT with ZnRh₂O₄ ending in RhO₂, Zn₂Rh₂O₄ at 1.5 Å, Rh₂O₄ at 3.0 Å (the cut goes through a plane of Rh₂O₄, and leaves it partly filled, with RhO₂), which ranks 0.36 J/m² behind: valence offset +1.30 eV, conduction offset −1.02 eV, dipole −0.40 eV and work of separation 1.75 J/m², with a bare ionisation energy of 6.22 eV for ZnRh₂O₄ and Ga–O nearest across (its joined cell's furthest atom, of Rh, moved 1.03 Å; less sure, for a field in a slab, next to no gap in the joined cell and states deep in a bare slab's gap)"], "bonding": "shortest distance across 1.87 Å (Ga–O, the film's atom first); contacts within 1.17 times their covalent radii and 0.7 Å of both atoms' shortest: Ga–O 3.9 per nm² at 1.87–1.96 Å, Ga–Rh 2.0 per nm² at 2.49 Å, Sb–Rh 7.8 per nm² at 2.62–2.83 Å, Sb–Zn 2.0 per nm² at 2.81 Å", "structure": {"cell_A": [[6.014, 0.0, 0.0], [0.0, 8.506, 0.0], [0.0, 0.0, 60.48]], "symbols": "O Rh O Zn Zn Rh Rh O O O O O O Rh Rh O O Zn Zn Rh Rh O O O O O O Rh Rh O O Zn Zn Rh Rh O O O O O O Rh Rh O O Zn Zn Rh Rh O O O O O O Rh Rh O O Zn Zn Rh Rh O O O O O O Rh Rh O O Zn Zn Rh Rh O O O O O O Rh Rh O O Zn Zn Rh Rh O O O O O O Rh Rh O O Zn Zn Rh Rh O O O O O Rh O Ga Sb Ga Sb Ga Sb Ga Sb Ga Sb Ga Sb Ga Sb Ga Sb Ga Sb Ga Sb Ga Sb Ga Sb Ga Sb Ga Sb Ga Sb Ga Sb Ga Sb Ga Sb Ga Sb Ga Sb Ga Sb Ga Sb", "substrate_atoms": 112, "positions_from_the_learned_potential_A": [[6.0, 5.27, 6.66], [6.01, 3.44, 6.82], [0.0, 1.3, 6.96], [0.0, 6.48, 8.12], [3.01, 4.08, 8.54], [4.5, 1.04, 8.22], [1.52, 1.05, 8.22], [1.39, 3.12, 8.21], [1.59, 7.6, 8.31], [4.62, 3.11, 8.21], [4.43, 7.6, 8.31], [6.01, 1.18, 9.64], [3.01, 0.96, 9.63], [3.01, 7.45, 9.69], [0.0, 3.19, 9.74], [6.01, 5.23, 9.86], [3.01, 5.42, 9.86], [3.01, 2.09, 11.25], [6.01, 8.48, 11.23], [1.5, 5.32, 11.24], [4.52, 5.33, 11.24], [4.39, 7.36, 11.24], [4.63, 3.27, 11.23], [1.62, 7.36, 11.24], [1.39, 3.27, 11.23], [3.01, 5.4, 12.62], [0.0, 5.23, 12.62], [0.0, 3.19, 12.74], [3.01, 7.44, 12.74], [3.01, 0.98, 12.85], [0.0, 1.15, 12.85], [0.0, 6.38, 14.24], [3.01, 4.25, 14.24], [4.51, 1.06, 14.24], [1.5, 1.06, 14.24], [1.39, 3.11, 14.24], [1.62, 7.52, 14.24], [4.63, 3.11, 14.24], [4.39, 7.52, 14.24], [0.0, 1.15, 15.63], [3.01, 0.98, 15.63], [3.01, 7.44, 15.74], [0.0, 3.19, 15.74], [0.0, 5.23, 15.86], [3.01, 5.4, 15.86], [3.01, 2.13, 17.25], [0.0, 0.0, 17.25], [1.5, 5.32, 17.25], [4.51, 5.32, 17.25], [4.39, 7.36, 17.25], [4.63, 3.27, 17.25], [1.62, 7.36, 17.25], [1.39, 3.27, 17.25], [3.01, 5.4, 18.64], [0.0, 5.23, 18.64], [0.0, 3.19, 18.75], [3.01, 7.44, 18.75], [3.01, 0.98, 18.87], [0.0, 1.15, 18.87], [0.0, 6.38, 20.25], [3.01, 4.25, 20.25], [4.51, 1.06, 20.25], [1.5, 1.06, 20.25], [1.39, 3.11, 20.25], [1.62, 7.52, 20.25], [4.63, 3.11, 20.25], [4.39, 7.52, 20.25], [0.0, 1.15, 21.64], [3.01, 0.98, 21.64], [3.01, 7.44, 21.76], [0.0, 3.19, 21.76], [0.0, 5.23, 21.87], [3.01, 5.4, 21.87], [3.01, 2.13, 23.26], [0.0, 0.0, 23.26], [1.5, 5.32, 23.26], [4.51, 5.32, 23.26], [4.39, 7.36, 23.26], [4.63, 3.27, 23.26], [1.62, 7.36, 23.26], [1.39, 3.27, 23.26], [3.01, 5.4, 24.65], [0.0, 5.23, 24.65], [0.0, 3.19, 24.77], [3.01, 7.44, 24.77], [3.01, 0.98, 24.88], [0.0, 1.15, 24.88], [0.01, 6.35, 26.29], [3.01, 4.25, 26.29], [4.51, 1.07, 26.26], [1.5, 1.06, 26.25], [1.38, 3.11, 26.28], [1.62, 7.52, 26.25], [4.63, 3.11, 26.27], [4.42, 7.52, 26.25], [6.01, 1.17, 27.63], [2.99, 0.96, 27.61], [3.01, 7.42, 27.74], [0.01, 3.2, 27.82], [0.0, 5.2, 27.93], [3.04, 5.39, 27.91], [2.9, 2.22, 29.12], [0.01, 8.43, 29.08], [1.44, 5.34, 29.4], [4.55, 5.35, 29.33], [4.43, 7.35, 29.19], [4.62, 3.31, 29.3], [1.56, 7.34, 29.11], [1.36, 3.29, 29.3], [3.0, 5.7, 30.63], [3.15, 7.78, 30.72], [3.72, 1.26, 30.58], [5.31, 7.16, 53.03], [0.58, 5.04, 53.82], [1.81, 5.05, 51.45], [3.35, 7.17, 51.31], [4.86, 2.91, 49.15], [0.38, 5.04, 49.19], [1.84, 5.03, 46.99], [3.37, 2.91, 46.99], [4.85, 2.91, 44.81], [0.36, 5.03, 44.81], [1.84, 5.03, 42.62], [3.37, 2.91, 42.62], [4.85, 2.91, 40.44], [0.36, 5.03, 40.44], [1.84, 5.03, 38.26], [3.37, 2.91, 38.26], [4.76, 2.97, 36.01], [0.44, 4.98, 36.01], [1.89, 4.92, 33.71], [3.59, 2.9, 33.65], [5.15, 2.42, 30.98], [0.11, 4.97, 31.61], [5.31, 2.91, 53.03], [0.58, 0.79, 53.82], [1.81, 0.79, 51.45], [3.35, 2.92, 51.31], [4.86, 7.16, 49.15], [0.38, 0.79, 49.19], [1.84, 0.78, 46.99], [3.37, 7.16, 46.99], [4.85, 7.16, 44.81], [0.36, 0.78, 44.81], [1.84, 0.78, 42.62], [3.37, 7.16, 42.62], [4.85, 7.16, 40.44], [0.36, 0.78, 40.44], [1.84, 0.78, 38.26], [3.37, 7.16, 38.26], [4.94, 7.1, 36.14], [0.3, 0.83, 36.13], [1.96, 0.93, 34.09], [3.27, 7.15, 34.12], [4.96, 7.29, 32.18], [0.91, 0.41, 31.76]], "relaxed_positions_A": [[6.0, 5.27, 6.66], [6.01, 3.44, 6.82], [0.0, 1.3, 6.96], [0.0, 6.48, 8.12], [3.01, 4.08, 8.54], [4.5, 1.04, 8.22], [1.52, 1.05, 8.22], [1.39, 3.12, 8.21], [1.59, 7.6, 8.31], [4.62, 3.11, 8.21], [4.43, 7.6, 8.31], [6.01, 1.18, 9.64], [3.01, 0.96, 9.63], [3.01, 7.45, 9.69], [0.0, 3.19, 9.74], [6.01, 5.23, 9.86], [3.01, 5.42, 9.86], [3.01, 2.09, 11.25], [6.01, 8.48, 11.23], [1.5, 5.32, 11.24], [4.52, 5.33, 11.24], [4.39, 7.36, 11.24], [4.63, 3.27, 11.23], [1.62, 7.36, 11.24], [1.39, 3.27, 11.23], [3.01, 5.4, 12.62], [0.0, 5.23, 12.62], [0.0, 3.19, 12.74], [3.01, 7.44, 12.74], [3.01, 0.98, 12.85], [0.0, 1.15, 12.85], [0.0, 6.38, 14.24], [3.01, 4.25, 14.24], [4.51, 1.06, 14.24], [1.5, 1.06, 14.24], [1.39, 3.11, 14.24], [1.62, 7.52, 14.24], [4.63, 3.11, 14.24], [4.39, 7.52, 14.24], [0.0, 1.15, 15.63], [3.01, 0.98, 15.63], [3.01, 7.44, 15.74], [0.0, 3.19, 15.74], [0.0, 5.23, 15.86], [3.01, 5.4, 15.86], [3.01, 2.13, 17.25], [0.0, 0.0, 17.25], [1.5, 5.32, 17.25], [4.51, 5.32, 17.25], [4.39, 7.36, 17.25], [4.63, 3.27, 17.25], [1.62, 7.36, 17.25], [1.39, 3.27, 17.25], [3.01, 5.4, 18.64], [0.0, 5.23, 18.64], [0.0, 3.19, 18.75], [3.01, 7.44, 18.75], [3.01, 0.98, 18.87], [0.0, 1.15, 18.87], [0.0, 6.38, 20.25], [3.01, 4.25, 20.25], [4.51, 1.06, 20.25], [1.5, 1.06, 20.25], [1.39, 3.11, 20.25], [1.62, 7.52, 20.25], [4.63, 3.11, 20.25], [4.39, 7.52, 20.25], [0.0, 1.15, 21.64], [3.01, 0.98, 21.64], [3.01, 7.44, 21.76], [0.0, 3.19, 21.76], [0.0, 5.23, 21.87], [3.01, 5.4, 21.87], [3.01, 2.13, 23.26], [0.0, 0.0, 23.26], [1.5, 5.32, 23.26], [4.51, 5.32, 23.26], [4.39, 7.36, 23.26], [4.63, 3.27, 23.26], [1.62, 7.36, 23.26], [1.39, 3.27, 23.26], [3.01, 5.4, 24.65], [0.0, 5.23, 24.65], [0.0, 3.19, 24.77], [3.01, 7.44, 24.77], [3.01, 0.98, 24.88], [0.0, 1.15, 24.88], [0.01, 6.36, 26.28], [3.01, 4.27, 26.3], [4.51, 1.07, 26.25], [1.5, 1.07, 26.25], [1.38, 3.12, 26.29], [1.62, 7.52, 26.27], [4.62, 3.11, 26.26], [4.42, 7.52, 26.25], [6.01, 1.17, 27.63], [3.0, 0.96, 27.6], [3.03, 7.44, 27.77], [-0.01, 3.21, 27.81], [0.01, 5.23, 27.94], [3.05, 5.41, 27.94], [2.86, 2.23, 29.07], [0.03, 8.42, 29.06], [1.46, 5.36, 29.39], [4.56, 5.36, 29.33], [4.44, 7.37, 29.24], [4.56, 3.3, 29.26], [1.68, 7.41, 29.24], [1.35, 3.33, 29.26], [2.99, 5.64, 30.69], [3.06, 7.71, 30.9], [3.55, 1.24, 30.62], [5.27, 7.21, 52.84], [0.54, 5.08, 53.63], [1.77, 5.09, 51.26], [3.31, 7.21, 51.12], [4.82, 2.95, 48.96], [0.34, 5.08, 49.0], [1.8, 5.08, 46.8], [3.33, 2.95, 46.8], [4.81, 2.95, 44.62], [0.32, 5.07, 44.62], [1.8, 5.08, 42.43], [3.33, 2.95, 42.43], [4.81, 2.95, 40.25], [0.32, 5.07, 40.25], [1.8, 5.08, 38.07], [3.33, 2.95, 38.07], [4.78, 3.04, 35.9], [0.44, 5.04, 35.8], [1.94, 4.87, 33.54], [3.6, 2.84, 33.59], [4.91, 2.46, 31.0], [0.14, 4.8, 31.58], [5.27, 2.95, 52.84], [0.54, 0.83, 53.63], [1.77, 0.84, 51.26], [3.31, 2.96, 51.12], [4.82, 7.21, 48.96], [0.34, 0.83, 49.0], [1.8, 0.82, 46.8], [3.33, 7.2, 46.8], [4.81, 7.2, 44.62], [0.32, 0.82, 44.62], [1.8, 0.82, 42.43], [3.33, 7.2, 42.43], [4.81, 7.2, 40.25], [0.32, 0.82, 40.25], [1.8, 0.82, 38.07], [3.33, 7.2, 38.07], [4.83, 7.12, 35.82], [0.18, 0.85, 36.03], [1.83, 1.03, 34.08], [3.07, 7.24, 33.68], [5.17, 7.13, 32.1], [0.85, 0.5, 31.69]], "largest_force_eV_per_A": 0.027}, "notes_on_the_results": {"warnings": ["Alone, the slab of ZnRh₂O₄ has states deep in its gap, as a face that isn't fully reconstructed does. Its bare levels, the dipole and the work may therefore be far from a real surface's, and so may the line-up where the crystals hardly bond."]}, "run_times": ["structure search with the learned potential PET-MAD and D3 (156 atoms): 473 s on 16 vCPUs (AMD EPYC).", "r²SCAN+rVV10 potentials and edges of a bulk crystal in our DFT code, 2 runs (2 to 14 atoms): 4 to 10 s each on 16 vCPUs (AMD EPYC).", "HSE06 band edges of a bulk crystal in our DFT code, 2 runs (2 to 14 atoms): 8 to 31 s each on 16 vCPUs (AMD EPYC, Intel Xeon).", "r²SCAN+rVV10 relaxation of a slab in our DFT code, 7 runs (44 to 156 atoms): 89 to 749 s each on 16 vCPUs (AMD EPYC, Intel Xeon).", "r²SCAN+rVV10 single point of a slab in our DFT code, 7 runs (44 to 156 atoms): 34 to 348 s each on 16 vCPUs (AMD EPYC, Intel Xeon)."]}